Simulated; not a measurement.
{"formula": "LiGdAu2", "space_group": "P6_3/mmc", "property": "Bader charges", "method": {"name": "r²SCAN, with Bader's analysis of the density", "program": "our DFT code", "known_error": "In our tests on over 100 crystals, our DFT code's and VASP's mean charges of an element differed by 0.01 e in the median, and by about 0.3 e at most, in perchlorates, where our DFT code's match a calculation with all the electrons."}, "notes": ["A Bader charge is not an oxidation state: in a salt it's usually smaller, and in an alloy it also counts how the atoms share the space.", "Our own script averages the atoms' charges, and gives any maximum of the density on a bond between two like atoms of a non-metal or metalloid to those atoms.", "Electrons between the atoms, as in an electride, count as an atom's unless the density has a maximum there.", "The values leave out spin–orbit coupling.", "The remaining notes are on the crystal's structure and ground state.", "r²SCAN can choose the wrong magnetic order in a metal."], "caution": "The crystal's structure or ground state is in some doubt; see the notes after the results.", "values": {"mean_charges_e": {"Li": 0.86, "Gd": 1.65, "Au": -1.26}, "mean_basin_volumes_Å3": {"Li": 3.5, "Gd": 18.5, "Au": 29.9}}, "structure": {"cell": {"a": 4.528, "c": 9.196}, "sites": [["Li", "2a", 0, 0, 0], ["Gd", "2c", "1/3", "2/3", 0.25], ["Au", "4f", "1/3", "2/3", 0.5824]], "relaxed_in": "r²SCAN", "starting_structure": "a guess, made by putting other elements into another crystal's structure, and relaxing or resizing it with learned potentials"}, "ground_state": {"method": "r²SCAN", "program": "our DFT code", "energy_above_hull_meV_per_atom": 0, "magnetic_order": "antiferromagnetic"}, "notes_on_the_results": {"notes": ["The remaining notes are on the crystal's structure and ground state.", "Learned potentials relaxed some other structures of this formula and put them higher, and DFT didn't calculate them, so one may still be lower.", "In its magnetic order, a distortion strains the crystal by up to 0.2%, which is averaged out in the structure that is given."]}, "run_times": {"this_property": ["Our DFT code, r²SCAN single point with Bader charges (16 atoms, 432 k-points, spin-polarised): 53 s on 16 vCPUs (AMD EPYC)."]}}